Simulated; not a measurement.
{"series": "Adsorption of the compounds SiX4 on hydroxylated hexagonal La₂O₃(0001), with 10.0 OH per nm², beyond DFT", "what_changes": "the ligands", "about": "These values are gathered from the members' own records, and the series may have further members that aren't given here. A pair of members is compared in the methods that have both. The methods disagree on it if two put it in opposite orders, each by more than any stated margin, and it's otherwise too close to tell if one is within that margin. Signs are counted likewise. A percentage is null where the mean size is within the margin. Agreement between methods doesn't show that they're right.", "quantities": [{"quantity": "adsorption energy, in eV", "methods_and_checks": ["Plane-wave PAW DFT, with one adsorbate in a periodic slab's cell. A learned potential proposed the poses, r²SCAN+rVV10 relaxed the best, and the other functionals took its lowest structure, which they relaxed again on metals and left as it was elsewhere, so another form may be lower in them. Each value is for the lowest structure found in which the adsorbate stays whole, counted from the clean slab and the free adsorbate, and is negative for binding. A member that reacted in every start, or in effect in its lowest structure, is missing. Reactions weren't searched for and no barrier was calculated, so a member with no remark on a lower product may be only metastable too. Members can also differ in their cell, as each one's coverage shows, and unlike surfaces in their slab's thickness and in how fully they're ended. The methods beyond DFT are single points on r²SCAN+rVV10's structures. The RPA takes the whole slab and PBEsol's orbitals, and rSE adds renormalised single excitations. A CCSD(T)-corrected value is RPA+rSE's on the slab, or failing that r²SCAN+rVV10's, plus CCSD(T)'s difference from it on a capped cluster."], "members": [{"member": "SiH4", "note": "0.8 per nm²; Si bonded to the surface's O at 1.94 Å; counted from a metastable form of the clean slab; in r²SCAN+rVV10 its class is unchecked against measurements; in RPA+rSE its class is unchecked against measurements; a value beyond DFT has a doubt", "RPA+rSE": -0.29, "RPA": -0.16, "r²SCAN+rVV10": -0.39, "rev-vdW-DF2": -0.25, "RPBE-D3": -0.23, "HSE06-D3": -0.56, "ωB97M-V": -0.38}, {"member": "SiCl4", "note": "0.8 per nm²; Si bonded to the surface's O at 1.60 Å, hydrogen-bonded, with 1 O–H bond of the slab opened; counted from a metastable form of the clean slab; the search also met a lower product of a reaction, at -3.16 eV in r²SCAN+rVV10; in r²SCAN+rVV10 its class is unchecked against measurements; in RPA+rSE its class is unchecked against measurements", "RPA+rSE": -2.38, "RPA": -2.16, "r²SCAN+rVV10": -2.57, "rev-vdW-DF2": -2.28, "RPBE-D3": -2.1, "HSE06-D3": -2.87, "ωB97M-V": -2.56}], "agreement": {"margin": 0.05, "all methods": {"on_each_member's_sign": {"agree": 2, "disagree": 0}, "on_each_pair's_order": {"agree": 1, "disagree": 0}}, "RPA against RPA+rSE": {"on_each_member's_sign": {"agree": 2, "disagree": 0}, "on_each_pair's_order": {"agree": 1, "disagree": 0}, "mean_difference": 0.175, "mean_absolute_difference_as_percent_of_the_mean_size": 13.1, "mean_absolute_difference_in_changes_between_members_as_percent_of_their_mean_size": 4.3}, "r²SCAN+rVV10 against RPA+rSE": {"on_each_member's_sign": {"agree": 2, "disagree": 0}, "on_each_pair's_order": {"agree": 1, "disagree": 0}, "mean_difference": -0.145, "mean_absolute_difference_as_percent_of_the_mean_size": 10.9, "mean_absolute_difference_in_changes_between_members_as_percent_of_their_mean_size": 4.3}, "rev-vdW-DF2 against RPA+rSE": {"on_each_member's_sign": {"agree": 2, "disagree": 0}, "on_each_pair's_order": {"agree": 1, "disagree": 0}, "mean_difference": 0.07, "mean_absolute_difference_as_percent_of_the_mean_size": 5.2, "mean_absolute_difference_in_changes_between_members_as_percent_of_their_mean_size": 2.9}, "RPBE-D3 against RPA+rSE": {"on_each_member's_sign": {"agree": 2, "disagree": 0}, "on_each_pair's_order": {"agree": 1, "disagree": 0}, "mean_difference": 0.17, "mean_absolute_difference_as_percent_of_the_mean_size": 12.7, "mean_absolute_difference_in_changes_between_members_as_percent_of_their_mean_size": 10.5}, "HSE06-D3 against RPA+rSE": {"on_each_member's_sign": {"agree": 2, "disagree": 0}, "on_each_pair's_order": {"agree": 1, "disagree": 0}, "mean_difference": -0.38, "mean_absolute_difference_as_percent_of_the_mean_size": 28.5, "mean_absolute_difference_in_changes_between_members_as_percent_of_their_mean_size": 10.5}, "ωB97M-V against RPA+rSE": {"on_each_member's_sign": {"agree": 2, "disagree": 0}, "on_each_pair's_order": {"agree": 1, "disagree": 0}, "mean_difference": -0.135, "mean_absolute_difference_as_percent_of_the_mean_size": 10.1, "mean_absolute_difference_in_changes_between_members_as_percent_of_their_mean_size": 4.3}}}]}